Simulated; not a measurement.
{"property": "segregation of a dopant, solute or vacancy to a planar fault", "host": "Au", "host_structure": "fcc", "fault": "top of the slip by 1/6[1 1 -2] on (1 1 1)", "guest": "Mn on a site of Au", "series": ["Guests on sites of Au at the top of the slip by 1/6[1 1 -2] on (1 1 1) in fcc Au"], "definition": "A segregation energy is that of the cell with the guest at a site, less that with it at the reference, 10.8 Å from the fault's middle. A negative one means that the fault binds the guest. The crystal has slipped by 0.55 of the vector, where its energy is highest, so a negative one lowers the barrier to slip.", "method": "r²SCAN, with plane waves and PAW, in a fixed periodic cell of 108 sites, in which the faults lie 22 Å apart and the guest 10.1 Å from its images. The learned potential PET-MAD, which knows no charge, relaxed 15 starts, with the guest or its neighbours pushed off each site. r²SCAN relaxed every atom, from each ideal site, keeping each start's symmetry, with each atomic plane's centre held sideways. The plane waves faded out smoothly about a cutoff of 480 eV, with Gaussian smearing of 0.2 eV, and energies are taken to zero width. It was relaxed on 4×4×1 k-points, and its energy is on 6×6×2. The DFT code's search for lower electronic states ran on each final structure, on the coarser mesh, and included magnetic ones. PBEsol and RPBE repeated the main sites as single points on r²SCAN's structures, at 360 and 360 eV. The structures were scaled by 0.990 for PBEsol and 1.018 for RPBE, which brings the pure host to that functional's own volume. There is no spin–orbit coupling, and no vibration or temperature. Neighbours are listed out to 3.56 Å, or to 1.22 times the nearest one's distance if that is more.", "known_errors": "These segregation energies haven't been checked against measurements. Wider or longer cells, or denser k-meshes, moved the energies of ten substitutional solutes in nonmagnetic elemental metals by 0.005 eV (5%) on average, and at most by 0.02. Larger cells weren't tried in compounds. A search with three times the starts and no symmetry changed one of 13 cases drawn at random, none of them an interstitial, by over 0.01 eV. That was Ni in TiN, by 0.06, which can leave its site in several directions. A metal's expansion is an estimate, corrected by the finer mesh's stress and a guessed stiffness, and can differ by 0.05 Å from its relaxed structure's.", "segregation_energy_on_the_site_nearest_the_fault's_middle_eV": {"r2SCAN": 0.049, "PBEsol": 0.058, "RPBE": 0.047}, "agreement": "The methods agree on the sign. They span 0.011, or 21% of their mean size.", "lowest_site_near_the_fault": {"height_ang": -3.62, "segregation_energy_eV": {"r2SCAN": -0.003, "PBEsol": -0.001, "RPBE": -0.001}}, "sites": [{"height_ang": -1.23, "segregation_energy_eV": {"r2SCAN": 0.049, "PBEsol": 0.058, "RPBE": 0.047}, "r2SCAN": {"without_the_guest": {"neighbours_ang": "2 Au at 2.857, 6 Au at 2.916, 3 Au at 2.924, 1 Au at 3.462", "bader_charge_e": 0.0}, "neighbours_ang": "2 Au at 2.813, 3 Au at 2.877, 4 Au at 2.881, 2 Au at 2.889, 1 Au at 3.449", "move_off_the_site_ang": 0.0, "bader_charge_e": 1.11, "moment_muB": 4.35, "segregation_on_the_coarser_mesh_eV": 0.04}}, {"height_ang": -3.62, "segregation_energy_eV": {"r2SCAN": -0.003, "PBEsol": -0.001, "RPBE": -0.001}, "r2SCAN": {"without_the_guest": {"neighbours_ang": "9 Au at 2.916, 3 Au at 2.924", "bader_charge_e": 0.0}, "neighbours_ang": "4 Au at 2.878, 5 Au at 2.884, 3 Au at 2.887", "move_off_the_site_ang": 0.01, "bader_charge_e": 1.11, "moment_muB": 4.34, "segregation_on_the_coarser_mesh_eV": -0.013}}, {"height_ang": -6.0, "segregation_energy_eV": {"r2SCAN": 0.0}, "r2SCAN": {"without_the_guest": {"neighbours_ang": "12 Au at 2.916", "bader_charge_e": 0.0}, "neighbours_ang": "12 Au at 2.881", "move_off_the_site_ang": 0.0, "bader_charge_e": 1.11, "moment_muB": 4.33, "segregation_on_the_coarser_mesh_eV": -0.003}}, {"height_ang": -8.38, "segregation_energy_eV": {"r2SCAN": 0.001}, "r2SCAN": {"without_the_guest": {"neighbours_ang": "12 Au at 2.916", "bader_charge_e": 0.0}, "neighbours_ang": "12 Au at 2.881", "move_off_the_site_ang": 0.0, "bader_charge_e": 1.11, "moment_muB": 4.33, "segregation_on_the_coarser_mesh_eV": -0.001}}, {"height_ang": -10.76, "role": "the reference", "stands_at_eV": 0.0, "r2SCAN": {"without_the_guest": {"neighbours_ang": "12 Au at 2.917", "bader_charge_e": 0.0}, "neighbours_ang": "12 Au at 2.881", "move_off_the_site_ang": 0.0, "bader_charge_e": 1.11, "moment_muB": 4.33}}], "change_in_the_fault's_energy_for_each_percent_of_those_sites_mJ_per_m2": {"about": "It's an estimate for dilute guests spread at random, with no segregation. One part sums the energies on the 6 atomic planes of Au nearest the fault, and is uncertain by about 0.7, from the reference alone. The other is from the fault's own stress, as each per cent changes the lattice by −0.034%, taken as alike along all axes.", "r2SCAN": 1.2, "its_parts": {"from_the_sites": 2.1, "from_the_lattice": -0.8}}, "relaxation_volume_at_the_reference_from_the_cell's_pressure_r2SCAN_ang3": -1.8, "clean_fault_r2SCAN": {"energy_mJ_per_m2": 76.1, "expansion_along_the_normal_ang": 0.09, "volume_for_each_site_ang3": 17.62}, "perfect_crystal_r2SCAN": {"space_group": "Fm-3m (225)", "unstrained_cell_to_which_the_indices_refer": {"a_ang": 4.124, "b_ang": 4.124, "c_ang": 4.124, "alpha": 90.0, "beta": 90.0, "gamma": 90.0}, "bulk_modulus_at_fixed_shape_and_sites_GPa": 154}, "structures_r2SCAN": {"about": "The atoms are those nearest the guest, in Å from it, with z along the fault's normal.", "cell_ang": [[8.749, -5.051, 0.0], [0.0, 10.103, 0.0], [0.802, 0.463, 21.524]], "at_a_height_of_-1.23_ang": ["Mn 0.000 0.000 0.000", "Au 0.797 -1.205 2.414", "Au -0.645 1.293 2.414", "Au -1.438 -0.830 -2.347", "Au -1.430 -2.497 0.003", "Au -2.877 0.010 0.003", "Au 1.441 2.494 0.005", "Au 2.880 0.001 0.005", "Au 1.443 -2.494 -0.003", "Au -1.438 2.497 -0.003", "Au 1.447 -0.829 -2.359", "Au 0.005 1.668 -2.359", "Au -2.103 -1.214 2.449", "Au 2.256 1.303 2.457", "Au 0.002 -3.373 -2.391", "Au -2.919 1.688 -2.391", "Au 2.925 1.689 -2.388", "Au -0.655 -3.748 2.455", "Au -3.573 1.307 2.455", "Au 3.726 -1.221 2.456", "Au 0.806 3.837 2.456", "Au -0.647 -0.374 4.836", "Au 2.259 -3.742 2.447", "Au -2.111 3.827 2.447", "Au -4.370 -2.523 0.003", "Au 0.001 -1.679 -4.759", "Au -1.453 0.841 -4.759", "Au -4.371 -0.841 -2.383", "Au -2.914 -3.365 -2.383", "Au 1.459 0.842 -4.762"], "at_the_reference": ["Mn 0.000 0.000 0.000", "Au 1.441 0.832 2.351", "Au -1.441 -0.832 -2.351", "Au 0.000 -1.665 2.351", "Au 1.442 -0.832 -2.351", "Au 1.440 -2.495 0.000", "Au -1.442 0.832 2.351", "Au 0.000 1.665 -2.351", "Au -1.440 2.495 0.000", "Au 1.441 2.496 0.000", "Au 2.882 0.000 0.000", "Au -1.441 -2.496 0.000", "Au -2.882 0.000 0.000", "Au 2.922 1.687 -2.386", "Au -2.922 -1.687 2.386", "Au 0.000 -3.374 -2.386", "Au 2.922 -1.687 2.386", "Au -2.922 1.687 -2.386", "Au 0.000 3.374 2.386", "Au 1.455 0.840 -4.755", "Au -1.455 -0.840 4.755", "Au 1.456 -0.841 4.755", "Au 0.000 -1.681 -4.755", "Au 0.000 1.681 4.755", "Au -1.456 0.841 -4.755", "Au 2.914 3.365 2.376", "Au -4.371 -0.841 -2.376", "Au 4.371 0.841 2.376", "Au -2.914 -3.365 -2.376", "Au 1.457 -4.207 2.376"]}, "run_times": ["r²SCAN relaxation of the perfect crystal, in the DFT code (1 atoms): 12 s on 8 vCPUs (AMD EPYC).", "r²SCAN single points of the perfect crystal, in the DFT code (9 atoms): 137 s on 8 vCPUs (AMD EPYC).", "r²SCAN relaxations and single points along a slip, in the DFT code, 2 runs (9 atoms): 99 to 1,285 s each on 16 vCPUs (AMD EPYC).", "a search of a guest's sites and forms on the learned potential PET-MAD (108 atoms): 53 s on 16 vCPUs (AMD EPYC).", "r²SCAN runs of the wide cell without a guest, in the DFT code, 2 runs (108 atoms): 93 to 742 s each on 16 vCPUs (AMD EPYC).", "r²SCAN relaxation and single point of a guest at one site, in the DFT code, 5 runs (108 atoms): 1,897 to 2,157 s each on 16 vCPUs (AMD EPYC 9755, Intel Xeon 6975P-C, Intel Xeon Platinum 8488C).", "PBEsol search for the perfect crystal's volume, in the DFT code (1 atoms): 5 s on 8 vCPUs (AMD EPYC).", "PBEsol single points on r²SCAN's structures, in the DFT code, 3 runs (108 atoms): 815 to 1,395 s each on 16 vCPUs (AMD EPYC 9755, Intel Xeon, Intel Xeon 6975P-C).", "RPBE search for the perfect crystal's volume, in the DFT code (1 atoms): 5 s on 8 vCPUs (AMD EPYC).", "RPBE single points on r²SCAN's structures, in the DFT code, 3 runs (108 atoms): 385 to 887 s each on 16 vCPUs (AMD EPYC, Intel Xeon 6975P-C)."]}